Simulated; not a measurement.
{"formula": "Ba7In13", "space_group": "P-3m1", "property": "plasma frequency and Fermi velocity", "method": {"name": "r²SCAN", "program": "The DFT code and BoltzTraP2 26.3.1", "known_error": "In our tests on 28 metals, its plasma frequencies missed the measured ones by 13% in the median and were mostly too high, most of all in the magnets Fe and FeSn, at 1.7 and 2.6 times the measured."}, "notes": ["BoltzTraP2 interpolated the bands from 303 irreducible k-points. The sums over the Fermi surface are at 300 K, without spin–orbit coupling. The plasma frequency is Drude's, unscreened. All electrons are taken to have one mean free path λ, which isn't calculated. Correlations that make electrons heavier are left out."], "structure": {"cell": {"a": 6.435, "c": 18.046}, "sites": [["Ba", "1a", 0, 0, 0], ["Ba", "2c", 0, 0, 0.3925], ["Ba", "2d", "1/3", "2/3", 0.1092], ["Ba", "2d", "1/3", "2/3", 0.3205], ["In", "2d", "1/3", "2/3", 0.6516], ["In", "2d", "1/3", "2/3", 0.9152], ["In", "3f", 0.5, 0, 0.5], ["In", "6i", 0.1591, 0.8409, 0.7875]], "relaxed_in": "r²SCAN", "starting_structure": "a guess, made by putting other elements into another crystal's structure, and relaxing or resizing it with learned potentials"}, "values": {"plasma_frequency_eV": 3.24, "rms_fermi_velocity_1e5_m_per_s": 5.38, "resistivity_times_mean_free_path_1e-16_ohm_m2": 27.9, "lowest_plasma_frequency_eV": 2.07, "highest_plasma_frequency_eV": 3.69, "resistivity_times_mean_free_path_along_best_axis_1e-16_ohm_m2": 22.8, "resistivity_times_mean_free_path_along_worst_axis_1e-16_ohm_m2": 50.4}, "ground_state": {"method": "r²SCAN", "program": "dft", "energy_above_hull_meV_per_atom": 57, "magnetic_order": "none"}, "notes_on_the_results": {"notes": ["The plasma frequency is 3.69 eV in the ab plane and 2.07 along c, with a root mean square of 3.24. On their own k-mesh, these sums have 0.45 states per eV and atom at the Fermi level.", "The resistivity times λ is 22.8 × 10⁻¹⁶ Ω m² in the ab plane and 50.4 along c, with a harmonic mean of 27.9."]}, "run_times": {"this_property": ["r²SCAN single point with band energies, 7 runs (20 atoms, 72 k-points): from 20 s (bands at 19 k-points) to 3.2 min (bands at 320 k-points) on 16 vCPUs (Intel Xeon), summing to 11 min.", "BoltzTraP2, band interpolation and Boltzmann transport, 4 runs (20 atoms, 10 bands): from 3 s (19 irreducible k-points) to 6 s (303 irreducible k-points) on 4 vCPUs (AMD EPYC), summing to 15 s.", "Together these used 3.0 vCPU-hours."]}}